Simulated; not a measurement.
{"material": "P4/mcc TaTe₄(100) on R3m InSe(0001)", "family": "metals on semiconductors and insulators", "design": {"substrate": "InSe R3m", "film": "TaTe4", "fit": 1}, "method": "One abrupt interface between two stoichiometric slabs in vacuum, at 0 K, with the film strained to the substrate. Indices are on the axes of each space group's standard setting. Each crystal was relaxed beforehand in r²SCAN+rVV10 in VASP. The learned potential PET-MAD ranked its faces and endings, and with D3 chose the arrangement, and but for magnetic metals and some other magnets set the film's thinning and inner displacements and each slab's far face, which DFT holds as they are. r²SCAN+rVV10 in our DFT code (PAW, 480 eV, dipole correction) relaxed up to 6 Å on each side of the interface, and the same atoms of each slab alone, for up to three pairs of endings. The values are those of the pair with the highest work of separation less the cost of its two cuts, which is the potential's less what the bare slabs gain in DFT. Band edges are those of the unstrained bulk crystals in HSE06, plus any spin–orbit shift from r²SCAN in VASP, lined up by the atoms' potentials in each slab's middle, and followed to the interface along any field there.", "check_against_measurements": {"summary": "The barriers were compared with published measurements on 249 pairs, whatever face was measured and with a pair's two barriers related by its measured gap, and were 0.45 eV off for electrons and 0.53 for holes (root mean square), with the largest misses on wide gaps. Their differences between two substrates under one metal beat predicting none, though for electrons only narrowly without the gaps of over 5 eV, but those between two metals on one substrate didn't: they were 0.44 eV off against 0.38, though 70% of those measured at 0.2 eV or more had the right sign. The works were compared with those of 62 pairs, mostly from liquid drops on ceramics or glass and then raised by 28% (the median by which the solid metals' calculated surface energies exceed their liquids' measured surface tensions), and were 0.76 J/m² too high on average, most of all on nitrides, SiC and diamond, and their differences were worse than predicting none (1.04 against 0.54 J/m²). The dipole is unchecked. Where two metals' barriers were calculated to differ by 0.65 eV or more, the measured difference was typically a third of that, so a ranking of metals is the calculation's, and may not hold in real contacts. The 25 electron barriers that were calculated at 0.6 eV or less, with 1.5 eV or more for holes, were 0.5 eV too low on average. About a fifth of the library was added after this comparison: most of its magnets, ordered alloys and semimetals, every crystal of over 24 atoms, and those with Pr, Nd or a noble gas. Eleven electron barriers with those metals, seven of them Cr's, were then 0.77 eV off, or 0.43 without Cr on BN, which was 2.2 eV too low. Three more were stopped unfinished.", "properties": {"electron barrier": {"bar": "missed, with an error in a change of substrate of 0.63 eV, against a bar of 0.40 and 1.31 for predicting no change", "least_change_taken_as_resolved": "0.65 eV"}, "hole barrier": {"bar": "missed, with an error in a change of substrate of 0.80 eV, against a bar of 0.40 and 1.71 for predicting no change", "least_change_taken_as_resolved": "0.8 eV"}}, "failed": {"a barrier's change between two metals on one substrate": "an error of 0.44 eV, against a bar of 0.40 and 0.38 for predicting no change", "work of separation": "an error in a change of 1.04 J/m², against a bar of 0.45 and 0.54 for predicting no change"}}, "known_limit": "Against measurements of liquid metals on crystals with a gap, this method's works of separation did worse than predicting no change. They are those of ideal, clean faces, and can be many times the measured ones, above all on diamond, SiC and nitrides. Our DFT code often warns that a k-mesh, which is shifted off Γ, lacks the crystal's symmetry. For 107 bulk crystals with that warning, the HSE06 gaps were within 0.1 eV of VASP's. Its effect on the slabs is untested.", "warnings": ["Nothing tests how far the two crystals would react in time, or whether this interface could be grown. Other faces, endings or oxygen contents can give very different values."], "caution": "Some of these results are doubtful; see the notes after them.", "substrate": {"formula": "InSe", "space_group": "R3m", "lattice_lengths_A": [4.022, 4.022, 25.297], "face": "(0001)", "cells_in_the_ending": 1, "outer_planes_before_relaxing": "Se, In at 1.3 Å", "on_the_relaxed_bare_face": "each element's outermost atom lies at a depth of 0.0 Å for Se and 1.3 Å for In", "hse06_gap_eV": 1.12, "r2scan_rvv10_gap_without_spin_orbit_coupling_eV": 0.8, "spin_orbit_coupling_included": true, "bare_ionisation_energy_eV": 5.68, "bare_electron_affinity_eV": 4.55}, "film": {"formula": "TaTe4", "space_group": "P4/mcc", "lattice_lengths_A": [6.552, 6.552, 6.866], "face": "(100)", "cells_in_the_ending": 1, "outer_planes_before_relaxing": "Te₂, Te₂ at 1.2 Å, Ta₂ at 2.1 Å", "on_the_relaxed_bare_face": "each element's outermost atom lies at a depth of 0.0 Å for Te and 2.3 Å for Ta", "note": "The lattice lengths are the unstrained crystal's, and the bare levels the strained film's.", "bare_work_function_eV": 4.59}, "fit": "3 cells of TaTe₄(100) on 10 of InSe(0001), with [001] along [10-10], in 140.1 Å² and 180 atoms; the film is strained by +2.3% and +1.5% in the plane and −0.5% along its normal", "values": {"electron_barrier_eV": 0.13, "hole_barrier_eV": 1.0, "work_of_separation_J_per_m2": 0.24, "shortest_distance_across_A": 3.57, "interface_dipole_eV": -0.09}, "standard_errors": {"electron_barrier_eV": 0.2, "hole_barrier_eV": 0.2, "interface_dipole_eV": 0.2}, "definitions": {"electron_barrier_eV": "The substrate's conduction edge less the Fermi level.", "hole_barrier_eV": "The Fermi level less the substrate's valence edge.", "work_of_separation_J_per_m2": "The energy to part the interface into two relaxed slabs, with the film still strained.", "shortest_distance_across_A": "The shortest distance between an atom of the substrate and one of the film.", "interface_dipole_eV": "How far joining raises the film's levels against the substrate's, from where a common vacuum level puts them.", "standard_errors": "Rough allowances for tied endings, a field in a slab, charge in r²SCAN's bands or a semimetal's gap on the k-mesh. They aren't statistical, and leave out the method's own error."}, "search": ["the learned potential PET-MAD, with D3's dispersion, relaxed 32 placings, and has a work of separation of 0.26 J/m² for this one", "InSe ends, before relaxing and in one cell of its face, in Se, In at 1.3 Å", "TaTe₄ ends, before relaxing and in one cell of its face, in Te₂, Te₂ at 1.2 Å, Ta₂ at 2.1 Å"], "other_endings": [], "bonding": "shortest distance across 3.57 Å (Te–Se, the film's atom first); contacts within 1.17 times their covalent radii and 0.7 Å of both atoms' shortest: none", "structure": {"cell_A": [[0.0, 6.966, 0.0], [-20.11, 0.0, 0.0], [0.0, 0.0, 50.4]], "symbols": "Se In In Se Se In In Se Se In In Se Se In In Se Se In In Se Se In In Se Se In In Se Se In In Se Se In In Se Se In In Se Se In In Se Se In In Se Se In In Se Se In In Se Se In In Se Se In In Se Se In In Se Se In In Se Se In In Se Se In In Se Se In In Se Se In In Se Se In In Se Se In In Se Se In In Se Se In In Se Se In In Se Se In In Se Se In In Se Se In In Se Te Te Te Te Ta Ta Te Te Te Te Te Te Te Te Ta Ta Te Te Te Te Te Te Te Te Ta Ta Te Te Te Te Te Te Te Te Ta Ta Te Te Te Te Te Te Te Te Ta Ta Te Te Te Te Te Te Te Te Ta Ta Te Te Te Te", "substrate_atoms": 120, "positions_from_the_learned_potential_A": [[-14.07, 3.49, 7.29], [-16.08, 2.33, 8.57], [-16.09, 2.32, 11.36], [-12.07, 0.0, 12.63], [-16.09, 2.32, 15.74], [-14.08, 1.16, 17.01], [-14.08, 1.16, 19.79], [-16.09, 2.32, 21.07], [-14.08, 1.16, 24.17], [-16.09, 0.0, 25.44], [-18.11, 3.43, 28.22], [-14.08, 1.16, 29.49], [-16.08, 0.01, 7.29], [-18.09, 5.81, 8.57], [-18.1, 5.81, 11.36], [-14.08, 3.48, 12.63], [-18.1, 5.81, 15.74], [-16.09, 4.64, 17.01], [-16.09, 4.64, 19.79], [-18.1, 5.81, 21.07], [-16.09, 4.64, 24.17], [-18.1, 3.48, 25.43], [-20.1, 0.01, 28.23], [-16.1, 4.6, 29.48], [-10.05, 3.49, 7.29], [-12.06, 2.33, 8.57], [-12.07, 2.32, 11.36], [-8.04, 0.0, 12.63], [-12.07, 2.32, 15.74], [-10.06, 1.16, 17.01], [-10.06, 1.16, 19.79], [-12.07, 2.32, 21.07], [-10.06, 1.16, 24.17], [-12.07, 6.97, 25.44], [-14.06, 3.48, 28.21], [-10.05, 1.16, 29.55], [-12.06, 0.01, 7.29], [-14.07, 5.81, 8.57], [-14.08, 5.81, 11.36], [-10.06, 3.48, 12.63], [-14.08, 5.81, 15.74], [-12.07, 4.64, 17.01], [-12.07, 4.64, 19.79], [-14.08, 5.81, 21.07], [-12.07, 4.64, 24.17], [-14.07, 3.49, 25.42], [-16.12, 6.95, 28.24], [-12.07, 4.64, 29.55], [-6.03, 3.49, 7.29], [-8.04, 2.33, 8.57], [-8.04, 2.32, 11.36], [-4.02, 0.0, 12.63], [-8.04, 2.32, 15.74], [-6.03, 1.16, 17.01], [-6.03, 1.16, 19.79], [-8.04, 2.32, 21.07], [-6.03, 1.16, 24.17], [-8.05, 0.0, 25.42], [-10.07, 3.47, 28.25], [-6.02, 1.11, 29.47], [-8.04, 0.01, 7.29], [-10.05, 5.81, 8.57], [-10.06, 5.81, 11.36], [-6.03, 3.48, 12.63], [-10.06, 5.81, 15.74], [-8.04, 4.64, 17.01], [-8.04, 4.64, 19.79], [-10.06, 5.81, 21.07], [-8.04, 4.64, 24.17], [-10.06, 3.48, 25.44], [-12.05, 6.95, 28.25], [-8.04, 4.65, 29.48], [-2.01, 3.49, 7.29], [-4.02, 2.33, 8.57], [-4.02, 2.32, 11.36], [-0.0, 0.0, 12.63], [-4.02, 2.32, 15.74], [-2.01, 1.16, 17.01], [-2.01, 1.16, 19.79], [-4.02, 2.32, 21.07], [-2.01, 1.16, 24.17], [-4.02, 6.96, 25.43], [-6.0, 3.47, 28.24], [-2.02, 1.17, 29.46], [-4.02, 0.01, 7.29], [-6.03, 5.81, 8.57], [-6.03, 5.81, 11.36], [-2.01, 3.48, 12.63], [-6.03, 5.81, 15.74], [-4.02, 4.64, 17.01], [-4.02, 4.64, 19.79], [-6.03, 5.81, 21.07], [-4.02, 4.64, 24.17], [-6.03, 3.48, 25.44], [-8.06, 0.0, 28.2], [-4.02, 4.63, 29.56], [-18.09, 3.49, 7.29], [-20.11, 2.33, 8.57], [-0.0, 2.32, 11.36], [-16.09, 0.0, 12.63], [-0.0, 2.32, 15.74], [-18.1, 1.16, 17.01], [-18.1, 1.16, 19.79], [0.0, 2.32, 21.07], [-18.1, 1.16, 24.17], [-20.11, 0.0, 25.43], [-2.02, 3.5, 28.22], [-18.1, 1.14, 29.57], [-20.11, 0.01, 7.29], [-2.01, 5.81, 8.57], [-2.01, 5.81, 11.36], [-18.1, 3.48, 12.63], [-2.01, 5.81, 15.74], [-20.11, 4.64, 17.01], [0.0, 4.64, 19.79], [-2.01, 5.81, 21.07], [-0.0, 4.64, 24.17], [-2.01, 3.49, 25.44], [-4.01, 6.91, 28.21], [-20.1, 4.65, 29.47], [-13.86, 6.29, 43.1], [-8.37, 2.81, 43.11], [-9.85, 6.29, 42.01], [-12.37, 2.81, 42.0], [-7.76, 4.55, 40.91], [-7.76, 1.07, 40.92], [-12.29, 6.3, 40.07], [-9.93, 2.81, 40.07], [-8.79, 6.29, 38.83], [-13.44, 2.81, 38.83], [-13.58, 6.3, 36.7], [-8.69, 2.81, 36.73], [-9.76, 6.31, 35.15], [-12.44, 2.84, 35.15], [-7.51, 4.4, 34.69], [-7.5, 1.22, 34.69], [-12.75, 6.31, 33.41], [-9.48, 2.81, 33.34], [-8.53, 6.29, 32.71], [-13.65, 2.82, 32.68], [-0.45, 6.29, 43.1], [-15.07, 2.81, 43.11], [-16.56, 6.29, 42.01], [-19.07, 2.81, 42.0], [-14.46, 4.55, 40.91], [-14.47, 1.07, 40.92], [-19.0, 6.3, 40.07], [-16.63, 2.81, 40.07], [-15.49, 6.29, 38.83], [-0.03, 2.81, 38.83], [-0.12, 6.26, 36.72], [-15.54, 2.82, 36.82], [-16.87, 6.3, 35.58], [-19.01, 2.78, 35.53], [-14.73, 4.61, 34.67], [-14.72, 1.05, 34.68], [-19.08, 6.27, 33.53], [-16.84, 2.82, 33.64], [-15.35, 6.31, 32.47], [-0.42, 2.77, 32.43], [-7.15, 6.29, 43.1], [-1.66, 2.81, 43.11], [-3.15, 6.29, 42.01], [-5.67, 2.81, 42.0], [-1.06, 4.55, 40.91], [-1.06, 1.07, 40.92], [-5.59, 6.3, 40.07], [-3.23, 2.81, 40.07], [-2.08, 6.29, 38.83], [-6.74, 2.81, 38.83], [-6.71, 6.29, 36.79], [-1.98, 2.78, 36.72], [-3.21, 6.26, 35.54], [-5.34, 2.81, 35.61], [-1.05, 4.52, 34.61], [-1.06, 1.03, 34.61], [-5.43, 6.29, 33.7], [-3.14, 2.78, 33.53], [-1.71, 6.25, 32.44], [-6.86, 2.81, 32.44]], "relaxed_positions_A": [[-14.07, 3.49, 7.29], [-16.08, 2.33, 8.57], [-16.09, 2.32, 11.36], [-12.07, 0.0, 12.63], [-16.09, 2.32, 15.74], [-14.08, 1.16, 17.01], [-14.08, 1.16, 19.79], [-16.09, 2.32, 21.07], [-14.08, 1.16, 24.17], [-16.09, 0.0, 25.44], [-18.12, 3.43, 28.2], [-14.07, 1.16, 29.46], [-16.08, 0.01, 7.29], [-18.09, 5.81, 8.57], [-18.1, 5.81, 11.36], [-14.08, 3.48, 12.63], [-18.1, 5.81, 15.74], [-16.09, 4.64, 17.01], [-16.09, 4.64, 19.79], [-18.1, 5.81, 21.07], [-16.09, 4.64, 24.17], [-18.1, 3.48, 25.43], [-20.1, 0.01, 28.22], [-16.1, 4.59, 29.45], [-10.05, 3.49, 7.29], [-12.06, 2.33, 8.57], [-12.07, 2.32, 11.36], [-8.04, 0.0, 12.63], [-12.07, 2.32, 15.74], [-10.06, 1.16, 17.01], [-10.06, 1.16, 19.79], [-12.07, 2.32, 21.07], [-10.06, 1.16, 24.17], [-12.06, 6.97, 25.44], [-14.06, 3.48, 28.2], [-10.05, 1.16, 29.51], [-12.06, 0.01, 7.29], [-14.07, 5.81, 8.57], [-14.08, 5.81, 11.36], [-10.06, 3.48, 12.63], [-14.08, 5.81, 15.74], [-12.07, 4.64, 17.01], [-12.07, 4.64, 19.79], [-14.08, 5.81, 21.07], [-12.07, 4.64, 24.17], [-14.08, 3.49, 25.42], [-16.11, 6.95, 28.23], [-12.07, 4.64, 29.52], [-6.03, 3.49, 7.29], [-8.04, 2.33, 8.57], [-8.04, 2.32, 11.36], [-4.02, 0.0, 12.63], [-8.04, 2.32, 15.74], [-6.03, 1.16, 17.01], [-6.03, 1.16, 19.79], [-8.04, 2.32, 21.07], [-6.03, 1.16, 24.17], [-8.05, 0.0, 25.42], [-10.07, 3.47, 28.23], [-6.02, 1.11, 29.45], [-8.04, 0.01, 7.29], [-10.05, 5.81, 8.57], [-10.06, 5.81, 11.36], [-6.03, 3.48, 12.63], [-10.06, 5.81, 15.74], [-8.04, 4.64, 17.01], [-8.04, 4.64, 19.79], [-10.06, 5.81, 21.07], [-8.04, 4.64, 24.17], [-10.06, 3.48, 25.44], [-12.05, 6.95, 28.23], [-8.05, 4.65, 29.45], [-2.01, 3.49, 7.29], [-4.02, 2.33, 8.57], [-4.02, 2.32, 11.36], [0.0, 0.0, 12.63], [-4.02, 2.32, 15.74], [-2.01, 1.16, 17.01], [-2.01, 1.16, 19.79], [-4.02, 2.32, 21.07], [-2.01, 1.16, 24.17], [-4.02, 6.96, 25.43], [-6.01, 3.47, 28.23], [-2.03, 1.17, 29.45], [-4.02, 0.01, 7.29], [-6.03, 5.81, 8.57], [-6.03, 5.81, 11.36], [-2.01, 3.48, 12.63], [-6.03, 5.81, 15.74], [-4.02, 4.64, 17.01], [-4.02, 4.64, 19.79], [-6.03, 5.81, 21.07], [-4.02, 4.64, 24.17], [-6.03, 3.48, 25.44], [-8.06, 0.01, 28.2], [-4.03, 4.63, 29.54], [-18.09, 3.49, 7.29], [-20.11, 2.33, 8.57], [0.0, 2.32, 11.36], [-16.09, 0.0, 12.63], [0.0, 2.32, 15.74], [-18.1, 1.16, 17.01], [-18.1, 1.16, 19.79], [0.0, 2.32, 21.07], [-18.1, 1.16, 24.17], [-20.11, 0.0, 25.44], [-2.02, 3.5, 28.22], [-18.1, 1.14, 29.54], [-20.11, 0.01, 7.29], [-2.01, 5.81, 8.57], [-2.01, 5.81, 11.36], [-18.1, 3.48, 12.63], [-2.01, 5.81, 15.74], [-20.11, 4.64, 17.01], [0.0, 4.64, 19.79], [-2.01, 5.81, 21.07], [0.0, 4.64, 24.17], [-2.01, 3.49, 25.44], [-4.01, 6.92, 28.2], [-20.09, 4.65, 29.46], [-13.87, 6.31, 43.21], [-8.38, 2.82, 43.21], [-9.86, 6.31, 42.12], [-12.38, 2.82, 42.11], [-7.77, 4.57, 41.02], [-7.77, 1.09, 41.02], [-12.3, 6.31, 40.18], [-9.94, 2.82, 40.18], [-8.79, 6.31, 38.94], [-13.45, 2.82, 38.94], [-13.52, 6.32, 36.81], [-8.72, 2.83, 36.81], [-9.81, 6.32, 35.22], [-12.42, 2.85, 35.24], [-7.55, 4.36, 34.74], [-7.55, 1.31, 34.74], [-12.69, 6.33, 33.38], [-9.54, 2.84, 33.37], [-8.54, 6.32, 32.83], [-13.68, 2.85, 32.83], [-0.46, 6.31, 43.21], [-15.08, 2.82, 43.21], [-16.57, 6.31, 42.12], [-19.08, 2.82, 42.11], [-14.47, 4.57, 41.02], [-14.48, 1.09, 41.02], [-19.01, 6.31, 40.18], [-16.64, 2.82, 40.18], [-15.5, 6.31, 38.94], [-0.04, 2.82, 38.94], [-0.12, 6.26, 36.8], [-15.46, 2.84, 36.79], [-16.86, 6.32, 35.7], [-19.02, 2.78, 35.61], [-14.68, 4.79, 34.74], [-14.68, 0.9, 34.75], [-19.09, 6.26, 33.64], [-16.73, 2.83, 33.8], [-15.33, 6.34, 32.47], [-0.39, 2.75, 32.52], [-7.16, 6.31, 43.21], [-1.67, 2.82, 43.21], [-3.16, 6.31, 42.12], [-5.68, 2.82, 42.11], [-1.07, 4.57, 41.02], [-1.07, 1.09, 41.02], [-5.6, 6.31, 40.18], [-3.24, 2.82, 40.18], [-2.09, 6.31, 38.94], [-6.75, 2.82, 38.94], [-6.78, 6.32, 36.79], [-2.0, 2.78, 36.8], [-3.22, 6.26, 35.61], [-5.37, 2.83, 35.7], [-1.06, 4.51, 34.68], [-1.07, 1.03, 34.68], [-5.5, 6.31, 33.81], [-3.15, 2.78, 33.65], [-1.73, 6.24, 32.51], [-6.9, 2.84, 32.46]], "largest_force_eV_per_A": 0.061}, "notes_on_the_results": {"warnings": ["The Fermi level has reached r²SCAN's own conduction band, whose carriers hold it back, so the barriers are less sure. The edges are read just behind the relaxed atoms."]}, "run_times": ["structure search with the learned potential PET-MAD and D3 (180 atoms): 228 s on 16 vCPUs (AMD EPYC).", "r²SCAN+rVV10 potentials and edges of a bulk crystal in our DFT code (4 atoms): 8 s on 16 vCPUs (Intel Xeon).", "HSE06 band edges of a bulk crystal in our DFT code (4 atoms): 13 s on 16 vCPUs (AMD EPYC).", "r²SCAN+rVV10 relaxation of a slab in our DFT code, 3 runs (60 to 180 atoms): 121 to 1,065 s each on 16 vCPUs (Intel Xeon).", "r²SCAN+rVV10 single point of a slab in our DFT code (180 atoms): 293 s on 60 vCPUs (AMD EPYC).", "r²SCAN+rVV10 single point of a slab in our DFT code, 2 runs (60 to 120 atoms): 102 to 392 s each on 16 vCPUs (Intel Xeon)."]}